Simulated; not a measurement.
{"property": "the energy of A steps against B steps, from triangular islands", "crystal": "hcp Co", "terrace": "(0001)", "island_atoms": 6, "series": ["Triangular islands of Co on Co(0001), by the island's size", "Triangular islands of 6 atoms on their own metals' close-packed faces, by the metal"], "method": "Plane-wave PAW DFT in VASP 6.6.1, in r²SCAN+rVV10, PBEsol and RPBE, with the dataset Co (made for PBE), a cutoff of 400 eV and 0.3 eV of first-order Methfessel–Paxton smearing, from which the energies are extrapolated to none. In rVV10, b is 11.95. PBEsol relaxed the atoms, keeping their symmetry, until no force passed 0.032 eV/Å, with rough real-space projectors and 4 k-points in the whole zone. Each method's energy is a single point on that structure, stretched to the method's own bulk lattice, on 9 k-points in PBEsol and as dense a mesh in the others. The runs began ferromagnetic, with collinear spins. There is no spin–orbit, zero-point or thermal term. No reconstruction was tried, though some real faces and edges have one. Each island lies on a 6×6 slab of 4 layers, whose lower half is held (150 atoms in all). The single points have a dipole correction.", "definitions": "Two equilateral islands of 6 Co atoms, one layer high and on the crystal's own sites, point opposite ways. One has only A steps, with square microfacets, and the other only B steps, with triangular ones. A positive difference favours B steps. It includes the corners' difference and the islands' interaction with their periodic images, so it only approaches that of long steps. The outline is taken as that of a triangle with the island's area, 10.4 atomic lengths, where an atomic length is the distance between the terrace's nearest neighbours.", "known_errors": "It hasn't been checked against measurements. The slab's thickness and the cell's width weren't varied, so their errors are unknown. For cobalt, r²SCAN+rVV10 may be unreliable. Unlike PBEsol, RPBE and the LDA, it puts the fcc crystal below the hcp one in our runs, and its energies of steps on fcc Co(100) are 53 to 71% above PBEsol's.", "A_island's_energy_minus_the_B_island's_meV": {"r²SCAN+rVV10": 193, "PBEsol": 281, "RPBE": 249}, "that_for_each_atomic_length_of_outline_meV": {"r²SCAN+rVV10": 18.5, "PBEsol": 27.0, "RPBE": 24.0}, "agreement": "The methods agree on its sign, and their range is 37% of their mean.", "change_in_PBEsol's_difference_on_the_relaxation's_coarser_k_mesh_and_projectors": "+10 meV (4%)", "in_PBEsol": {"atomic_length_ang": 2.454, "A island": {"fall_by_relaxation_eV": 0.3, "mean_bond_within_the_island_ang": 2.398, "mean_height_above_the_clean_terrace_ang": 1.82, "work_function_eV": 4.65, "island's_atoms_ang": ["Co 2.41 1.39 13.21", "Co 1.18 -0.68 13.24", "Co 0.00 -2.79 13.21", "Co 0.00 1.37 13.24", "Co -1.18 -0.68 13.24", "Co -2.41 1.39 13.21"], "their_moments_muB": [1.93, 1.79, 1.93, 1.79, 1.79, 1.93]}, "B island": {"fall_by_relaxation_eV": 0.33, "mean_bond_within_the_island_ang": 2.379, "mean_height_above_the_clean_terrace_ang": 1.85, "work_function_eV": 4.65, "island's_atoms_ang": ["Co 2.52 1.46 13.23", "Co 3.73 3.52 13.27", "Co 4.91 5.59 13.23", "Co 4.91 1.47 13.27", "Co 6.09 3.52 13.27", "Co 7.29 1.46 13.23"], "their_moments_muB": [1.91, 1.77, 1.91, 1.77, 1.77, 1.91]}}, "bulk_lattices_ang": {"r²SCAN+rVV10": {"a": 2.465, "c": 4.004}, "PBEsol": {"a": 2.454, "c": 3.961}, "RPBE": {"a": 2.514, "c": 4.067}}, "bulk_moments_muB": {"r²SCAN+rVV10": 1.8, "PBEsol": 1.59, "RPBE": 1.66}, "doubts": ["Some of these results are doubtful; see the notes after them."], "notes_on_the_results": {"doubts": ["The single points leave forces of up to 0.43 eV/Å in r²SCAN+rVV10, so relaxing further in that method would change the energy more than usual."]}, "run_times": ["r²SCAN+rVV10 fit of a bulk lattice, in VASP (2 atoms): 2,502 s on 16 vCPUs (AMD EPYC).", "PBEsol fit of a bulk lattice, in VASP (2 atoms): 775 s on 16 vCPUs (AMD EPYC).", "RPBE fit of a bulk lattice, in VASP (2 atoms): 839 s on 16 vCPUs (AMD EPYC).", "PBEsol relaxation of a slab, in VASP (4 atoms): 56 s on 16 vCPUs (AMD EPYC).", "PBEsol relaxation of a slab, in VASP, which ended unfinished, 3 runs (150 atoms): 7,223 to 7,373 s each on 32 vCPUs (AMD EPYC, Intel Xeon).", "PBEsol relaxation of a slab, in VASP (150 atoms): 3,897 s on 32 vCPUs (AMD EPYC).", "r²SCAN+rVV10 single point of a slab, in VASP, 2 runs (150 atoms): 17,220 to 18,972 s each on 32 vCPUs (AMD EPYC).", "PBEsol single point of a slab, in VASP, 2 runs (150 atoms): 9,836 to 10,699 s each on 32 vCPUs (AMD EPYC).", "RPBE single point of a slab, in VASP, 2 runs (150 atoms): 11,128 to 11,172 s each on 32 vCPUs (AMD EPYC)."]}